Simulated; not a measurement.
{"material": "P-3m1 La₂O₃(0001) on P6₃/m Ca₅P₃O₁₂F(11-20)", "family": "junctions of semiconductors and insulators", "design": {"substrate": "Ca5P3O12F", "film": "La2O3", "fit": 1}, "method": "One abrupt interface between two stoichiometric slabs in vacuum, at 0 K, with the film strained to the substrate. Indices are on the axes of each space group's standard setting. Each crystal was relaxed beforehand in r²SCAN+rVV10 in VASP. The learned potential PET-MAD ranked its faces and endings, and with D3 chose the arrangement, and but for magnetic metals and some other magnets set the film's thinning and inner displacements and each slab's far face, which DFT holds as they are. r²SCAN+rVV10 in our DFT code (PAW, 480 eV, dipole correction) relaxed up to 6 Å on each side of the interface, and the same atoms of each slab alone, for up to three pairs of endings. The values are those of the pair with the highest work of separation less the cost of its two cuts, which is the potential's less what the bare slabs gain in DFT. Band edges are those of the unstrained bulk crystals in HSE06, plus any spin–orbit shift from r²SCAN in VASP, lined up by the atoms' potentials in each slab's middle, and followed to the interface along any field there.", "check_against_measurements": {"summary": "The valence offsets were compared with published measurements on 103 pairs, whatever face was measured, and the conduction offsets on 40, many of them derived from measured gaps. They were 0.91 and 0.93 eV off (root mean square). Half of the valence offsets were within 0.38 eV, but 19 missed by over 1 eV, and the worst by 3.9 eV. Sorted afterwards, those with a face that is said to be made neutral by a partly filled plane, or with a warning of a field, did no better than predicting no change, and those with a gap of over 6 eV were about 1.2 eV off. The work and the dipole are unchecked. About a fifth of the library was added after this comparison: most of its magnets, ordered alloys and semimetals, every crystal of over 24 atoms, and those with Pr, Nd or a noble gas.", "properties": {"valence offset": {"bar": "missed, with a mean error in a change of 0.92 eV, against a bar of 0.35 and 1.76 for predicting no change", "least_change_taken_as_resolved": "0.95 eV"}, "conduction offset": {"bar": "missed, with a mean error in a change of 0.70 eV, against a bar of 0.35 and 1.42 for predicting no change", "least_change_taken_as_resolved": "0.95 eV"}}}, "warnings": ["Only those faces of Ca₅P₃O₁₂F that have small cells were tried, so it may have one of lower energy.", "Nothing tests how far the two crystals would react in time, or whether this interface could be grown. Other faces, endings or oxygen contents can give very different values."], "caution": "Some of these results are doubtful; see the notes after them.", "substrate": {"formula": "Ca5P3O12F", "space_group": "P6_3/m", "lattice_lengths_A": [9.32, 9.32, 6.859], "face": "(11-20)", "cells_in_the_ending": 1, "outer_planes_before_relaxing": "Ca₂OF, O₄ at 1.1 Å, Ca₂PO at 1.4 Å, PO₂ at 1.9 Å (the cut goes through a plane of Ca₄O₂F₂, and leaves it partly filled, with Ca₂OF)", "on_the_relaxed_bare_face": "each element's outermost atom lies at a depth of 0.0 Å for O, 0.6 Å for F, 0.7 Å for Ca and 1.3 Å for P", "hse06_gap_eV": 7.54, "r2scan_rvv10_gap_without_spin_orbit_coupling_eV": 6.38, "spin_orbit_coupling_included": false, "bare_ionisation_energy_eV": 7.09, "bare_electron_affinity_eV": -0.45}, "film": {"formula": "La2O3", "space_group": "P-3m1", "lattice_lengths_A": [3.924, 3.924, 6.077], "face": "(0001)", "cells_in_the_ending": 1, "outer_planes_before_relaxing": "O, La at 0.7 Å, O at 2.1 Å", "on_the_relaxed_bare_face": "each element's outermost atom lies at a depth of 0.0 Å for O and 0.6 Å for La", "note": "The lattice lengths are the unstrained crystal's, and the bare levels the strained film's.", "hse06_gap_eV": 5.27, "r2scan_rvv10_gap_without_spin_orbit_coupling_eV": 4.18, "spin_orbit_coupling_included": true, "bare_ionisation_energy_eV": 6.12, "bare_electron_affinity_eV": 0.85}, "fit": "8 cells of La₂O₃(0001) on 1 of Ca₅P₃O₁₂F(11-20), with [1-100] along [0001], in 110.7 Å² and 288 atoms; the film is strained by +2.8% and +0.9% in the plane and −2.4% along its normal", "values": {"valence_offset_eV": 1.71, "conduction_offset_eV": -0.56, "work_of_separation_J_per_m2": 0.93, "shortest_distance_across_A": 2.17, "interface_dipole_eV": 0.73, "alignment": "straddling (type I), with the lower conduction edge in La₂O₃ and the higher valence edge in La₂O₃"}, "standard_errors": {}, "definitions": {"valence_offset_eV": "The film's valence edge less the substrate's.", "conduction_offset_eV": "The film's conduction edge less the substrate's.", "work_of_separation_J_per_m2": "The energy to part the interface into two relaxed slabs, with the film still strained.", "shortest_distance_across_A": "The shortest distance between an atom of the substrate and one of the film.", "interface_dipole_eV": "How far joining raises the film's levels against the substrate's, from where a common vacuum level puts them."}, "search": ["the learned potential PET-MAD, with D3's dispersion, relaxed 32 placings, and has a work of separation of 1.15 J/m² for this one", "Ca₅P₃O₁₂F ends, before relaxing and in one cell of its face, in Ca₂OF, O₄ at 1.1 Å, Ca₂PO at 1.4 Å, PO₂ at 1.9 Å (the cut goes through a plane of Ca₄O₂F₂, and leaves it partly filled, with Ca₂OF)", "La₂O₃ ends, before relaxing and in one cell of its face, in O, La at 0.7 Å, O at 2.1 Å"], "other_endings": [], "bonding": "shortest distance across 2.17 Å (O–Ca, the film's atom first); contacts within 1.17 times their covalent radii and 0.7 Å of both atoms' shortest: O–Ca 4.5 per nm² at 2.17–2.49 Å, La–O 6.3 per nm² at 2.53–3.12 Å, La–F 1.8 per nm² at 2.65–3.00 Å, La–P 0.9 per nm² at 3.47 Å", "structure": {"cell_A": [[6.859, 0.0, 0.0], [0.0, 16.142, 0.0], [0.0, 0.0, 50.4]], "symbols": "O Ca Ca F O O O O P Ca Ca O P O O O O O O P Ca Ca P O O O O O O P O Ca Ca P O O O O O Ca Ca Ca Ca F F O O O O O P Ca Ca O P O O O O O O P Ca Ca P O O O O O O P O Ca Ca P O O O O O Ca Ca Ca Ca F F O O O O O P Ca Ca O P O O O O O O P Ca Ca P O O O O O O P O Ca Ca P O O O O O Ca Ca Ca Ca F F O O O O O P Ca Ca O P O O O O O O P Ca Ca P O O O O O O P O Ca Ca P O O O O Ca Ca F O O La O La O O La O La O O La O La O O La O La O O La O La O O La O La O O La O La O O La O La O O La O La O O La O La O O La O La O O La O La O O La O La O O La O La O O La O La O O La O La O O La O La O O La O La O O La O La O O La O La O O La O La O O La O La O O La O La O O La O La O", "substrate_atoms": 168, "positions_from_the_learned_potential_A": [[1.61, 7.06, 7.01], [0.19, 10.88, 7.69], [0.27, 5.38, 7.76], [5.16, 16.05, 7.56], [1.57, 12.49, 7.94], [2.69, 2.26, 8.14], [0.26, 3.02, 8.17], [1.63, 9.36, 8.13], [1.68, 7.84, 8.32], [4.99, 1.93, 8.5], [5.11, 14.26, 8.77], [5.15, 11.89, 8.57], [1.65, 3.09, 8.88], [1.98, 4.6, 9.0], [5.21, 5.47, 8.94], [0.42, 7.36, 9.16], [2.88, 7.52, 9.23], [2.9, 14.22, 9.24], [0.43, 14.19, 9.41], [1.68, 13.29, 9.23], [1.7, 0.15, 9.69], [5.04, 7.87, 9.83], [5.14, 11.07, 9.89], [3.99, 10.07, 10.03], [6.42, 10.18, 9.82], [6.32, 0.7, 10.14], [3.85, 0.72, 10.27], [1.57, 2.51, 10.33], [4.94, 3.36, 10.37], [5.16, 4.89, 10.35], [1.76, 12.38, 10.5], [1.78, 9.99, 10.71], [1.79, 6.07, 10.83], [5.13, 0.26, 10.99], [5.12, 14.88, 11.18], [4.04, 5.6, 11.15], [6.47, 5.17, 11.13], [5.17, 12.02, 11.1], [1.72, 15.15, 11.72], [6.83, 2.76, 11.96], [0.02, 13.44, 11.95], [3.42, 13.42, 11.99], [3.38, 2.64, 11.98], [1.76, 8.08, 11.98], [5.29, 8.09, 12.03], [5.18, 1.01, 12.33], [1.74, 4.17, 12.75], [2.96, 10.85, 12.76], [0.49, 10.83, 12.75], [1.71, 1.28, 12.86], [1.71, 15.9, 13.07], [5.14, 10.08, 13.07], [5.14, 6.12, 13.17], [5.14, 3.77, 13.32], [1.71, 11.29, 13.56], [1.71, 12.83, 13.59], [5.14, 13.51, 13.64], [0.48, 15.45, 13.86], [2.95, 15.45, 13.86], [2.95, 6.01, 13.97], [0.48, 6.01, 13.97], [1.71, 5.1, 13.98], [1.71, 8.13, 14.26], [5.14, 16.08, 14.36], [5.14, 2.97, 14.64], [3.91, 2.06, 14.65], [6.38, 2.06, 14.65], [6.38, 8.76, 14.76], [3.91, 8.76, 14.76], [1.71, 10.7, 14.97], [5.14, 11.38, 15.03], [5.14, 12.93, 15.06], [1.71, 4.3, 15.3], [1.71, 1.95, 15.45], [1.71, 14.14, 15.55], [5.14, 8.31, 15.55], [5.14, 6.79, 15.76], [3.91, 13.39, 15.85], [6.38, 13.39, 15.85], [5.14, 3.91, 15.86], [1.71, 7.09, 16.37], [0.0, 10.76, 16.64], [6.85, 5.38, 16.64], [3.43, 5.38, 16.64], [3.42, 10.76, 16.64], [1.71, 16.14, 16.64], [5.14, 16.14, 16.64], [5.14, 9.06, 16.91], [1.71, 12.23, 17.42], [2.95, 2.76, 17.43], [0.48, 2.76, 17.43], [1.71, 9.35, 17.52], [1.71, 7.83, 17.73], [5.14, 2.01, 17.73], [5.14, 14.2, 17.83], [5.14, 11.84, 17.98], [1.71, 3.22, 18.22], [1.71, 4.76, 18.25], [5.14, 5.44, 18.3], [0.48, 7.38, 18.52], [2.95, 7.38, 18.52], [2.95, 14.08, 18.63], [0.48, 14.08, 18.63], [1.71, 13.17, 18.64], [1.71, 0.06, 18.92], [5.14, 8.01, 19.02], [5.14, 11.04, 19.3], [3.91, 10.13, 19.31], [6.38, 10.13, 19.31], [6.38, 0.69, 19.42], [3.91, 0.69, 19.42], [1.71, 2.63, 19.63], [5.14, 3.31, 19.69], [5.14, 4.85, 19.72], [1.71, 12.37, 19.96], [1.71, 10.02, 20.11], [1.71, 6.06, 20.21], [5.14, 0.24, 20.21], [5.14, 14.86, 20.4], [3.92, 5.31, 20.54], [6.39, 5.3, 20.51], [5.15, 11.97, 20.54], [1.82, 15.19, 21.1], [6.84, 2.71, 21.23], [6.82, 13.54, 21.34], [3.42, 13.45, 21.27], [3.43, 2.63, 21.34], [1.68, 8.08, 21.27], [5.01, 8.07, 21.25], [5.15, 0.97, 21.59], [1.71, 4.17, 21.99], [2.96, 10.74, 22.19], [0.5, 10.68, 21.98], [1.58, 1.31, 22.25], [1.64, 15.92, 22.45], [5.2, 10.09, 22.21], [5.22, 6.15, 22.39], [5.29, 3.81, 22.92], [1.64, 11.18, 22.87], [1.61, 12.72, 22.93], [4.9, 13.7, 23.09], [0.33, 15.38, 23.06], [2.79, 15.58, 23.41], [2.94, 6.07, 23.14], [0.51, 6.08, 23.14], [1.69, 5.11, 23.19], [1.51, 8.17, 23.46], [5.11, 16.08, 23.96], [5.04, 2.99, 24.21], [3.87, 2.03, 23.89], [6.27, 2.1, 24.55], [6.02, 8.41, 23.81], [3.67, 8.24, 24.74], [1.54, 10.48, 24.23], [5.29, 11.42, 24.07], [5.06, 12.9, 24.4], [1.76, 4.35, 24.51], [1.74, 2.04, 24.69], [1.63, 14.09, 24.87], [5.21, 8.23, 25.1], [5.5, 6.86, 25.74], [3.76, 12.95, 25.28], [6.22, 13.55, 25.19], [4.7, 3.85, 25.43], [3.49, 5.76, 25.32], [3.49, 10.57, 25.32], [1.07, 0.05, 25.75], [5.39, 9.39, 26.08], [6.85, 2.1, 43.39], [5.74, 4.12, 42.81], [4.51, 2.1, 41.3], [6.76, 2.1, 39.85], [5.64, 4.12, 39.21], [6.76, 2.1, 37.44], [5.64, 4.12, 36.81], [4.48, 2.1, 35.36], [6.75, 2.1, 33.91], [5.62, 4.12, 33.29], [6.65, 2.09, 31.4], [5.63, 4.21, 30.77], [3.86, 1.77, 29.14], [6.34, 1.92, 27.33], [5.64, 3.97, 28.19], [6.85, 6.13, 43.39], [5.74, 8.15, 42.81], [4.51, 6.13, 41.3], [6.76, 6.13, 39.85], [5.64, 8.15, 39.21], [6.76, 6.13, 37.44], [5.64, 8.15, 36.81], [4.48, 6.13, 35.36], [6.75, 6.13, 33.91], [5.62, 8.15, 33.29], [6.72, 6.13, 31.45], [5.6, 8.16, 30.85], [4.2, 6.1, 29.48], [0.04, 6.02, 27.86], [5.99, 8.04, 28.41], [3.42, 4.11, 43.39], [2.31, 6.13, 42.81], [1.08, 4.12, 41.3], [3.33, 4.12, 39.85], [2.21, 6.13, 39.21], [3.33, 4.12, 37.44], [2.21, 6.13, 36.81], [1.05, 4.11, 35.36], [3.32, 4.12, 33.91], [2.19, 6.13, 33.29], [3.38, 4.01, 31.52], [2.26, 6.18, 30.89], [1.36, 4.41, 29.42], [3.19, 3.99, 28.07], [2.28, 6.16, 27.08], [6.85, 10.17, 43.39], [5.74, 12.19, 42.81], [4.51, 10.17, 41.3], [6.76, 10.17, 39.85], [5.64, 12.19, 39.21], [6.76, 10.17, 37.44], [5.64, 12.19, 36.81], [4.48, 10.17, 35.36], [6.75, 10.17, 33.91], [5.62, 12.19, 33.29], [6.76, 10.15, 31.5], [5.68, 12.06, 30.77], [4.37, 10.08, 29.62], [0.06, 10.19, 27.95], [5.55, 12.21, 28.08], [3.42, 8.15, 43.39], [2.31, 10.17, 42.81], [1.08, 8.15, 41.3], [3.33, 8.15, 39.85], [2.21, 10.17, 39.21], [3.33, 8.15, 37.44], [2.21, 10.17, 36.81], [1.05, 8.15, 35.36], [3.32, 8.15, 33.91], [2.19, 10.17, 33.29], [3.41, 8.13, 31.65], [2.3, 10.12, 30.91], [1.67, 8.25, 29.41], [3.5, 8.16, 28.08], [2.33, 10.28, 27.19], [6.85, 14.2, 43.39], [5.74, 0.08, 42.81], [4.51, 14.21, 41.3], [6.76, 14.2, 39.85], [5.64, 0.08, 39.21], [6.76, 14.2, 37.44], [5.64, 0.08, 36.81], [4.48, 14.2, 35.36], [6.75, 14.2, 33.91], [5.62, 0.08, 33.29], [6.68, 14.24, 31.37], [5.44, 0.1, 30.75], [4.05, 14.6, 29.12], [6.24, 14.39, 27.55], [4.89, 0.05, 26.48], [3.42, 12.18, 43.39], [2.31, 14.2, 42.81], [1.08, 12.19, 41.3], [3.33, 12.19, 39.85], [2.21, 14.2, 39.21], [3.33, 12.19, 37.44], [2.21, 14.2, 36.81], [1.05, 12.19, 35.36], [3.32, 12.19, 33.91], [2.19, 14.2, 33.29], [3.41, 12.32, 31.48], [2.15, 14.16, 30.91], [1.26, 11.89, 29.51], [3.13, 12.37, 28.12], [1.74, 14.0, 27.2], [3.42, 0.08, 43.39], [2.31, 2.1, 42.81], [1.08, 0.08, 41.3], [3.33, 0.08, 39.85], [2.21, 2.1, 39.21], [3.33, 0.08, 37.44], [2.21, 2.1, 36.81], [1.05, 0.08, 35.36], [3.32, 0.08, 33.91], [2.19, 2.1, 33.29], [3.16, 0.08, 31.53], [2.12, 2.17, 30.9], [0.27, 0.21, 28.81], [2.84, 0.11, 27.68], [1.83, 2.35, 26.96]], "relaxed_positions_A": [[1.61, 7.06, 7.01], [0.19, 10.88, 7.69], [0.27, 5.38, 7.76], [5.16, 16.05, 7.56], [1.57, 12.49, 7.94], [2.69, 2.26, 8.14], [0.26, 3.02, 8.17], [1.63, 9.36, 8.13], [1.68, 7.84, 8.32], [4.99, 1.93, 8.5], [5.11, 14.26, 8.77], [5.15, 11.89, 8.57], [1.65, 3.09, 8.88], [1.98, 4.6, 9.0], [5.21, 5.47, 8.94], [0.42, 7.36, 9.16], [2.88, 7.52, 9.23], [2.9, 14.22, 9.24], [0.43, 14.19, 9.41], [1.68, 13.29, 9.23], [1.7, 0.15, 9.69], [5.04, 7.87, 9.83], [5.14, 11.07, 9.89], [3.99, 10.07, 10.03], [6.42, 10.18, 9.82], [6.32, 0.7, 10.14], [3.85, 0.72, 10.27], [1.57, 2.51, 10.33], [4.94, 3.36, 10.37], [5.16, 4.89, 10.35], [1.76, 12.38, 10.5], [1.78, 9.99, 10.71], [1.79, 6.07, 10.83], [5.13, 0.26, 10.99], [5.12, 14.88, 11.18], [4.04, 5.6, 11.15], [6.47, 5.17, 11.13], [5.17, 12.02, 11.1], [1.72, 15.15, 11.72], [6.83, 2.76, 11.96], [0.02, 13.44, 11.95], [3.42, 13.42, 11.99], [3.38, 2.64, 11.98], [1.76, 8.08, 11.98], [5.29, 8.09, 12.03], [5.18, 1.01, 12.33], [1.74, 4.17, 12.75], [2.96, 10.85, 12.76], [0.49, 10.83, 12.75], [1.71, 1.28, 12.86], [1.71, 15.9, 13.07], [5.14, 10.08, 13.07], [5.14, 6.12, 13.17], [5.14, 3.77, 13.32], [1.71, 11.29, 13.56], [1.71, 12.83, 13.59], [5.14, 13.51, 13.64], [0.48, 15.45, 13.86], [2.95, 15.45, 13.86], [2.95, 6.01, 13.97], [0.48, 6.01, 13.97], [1.71, 5.1, 13.98], [1.71, 8.13, 14.26], [5.14, 16.08, 14.36], [5.14, 2.97, 14.64], [3.91, 2.06, 14.65], [6.38, 2.06, 14.65], [6.38, 8.76, 14.76], [3.91, 8.76, 14.76], [1.71, 10.7, 14.97], [5.14, 11.38, 15.03], [5.14, 12.93, 15.06], [1.71, 4.3, 15.3], [1.71, 1.95, 15.45], [1.71, 14.14, 15.55], [5.14, 8.31, 15.55], [5.14, 6.79, 15.76], [3.91, 13.39, 15.85], [6.38, 13.39, 15.85], [5.14, 3.91, 15.86], [1.71, 7.09, 16.37], [0.0, 10.76, 16.64], [6.85, 5.38, 16.64], [3.43, 5.38, 16.64], [3.42, 10.76, 16.64], [1.71, 16.14, 16.64], [5.14, 16.14, 16.64], [5.14, 9.06, 16.91], [1.71, 12.23, 17.42], [2.95, 2.76, 17.43], [0.48, 2.76, 17.43], [1.71, 9.35, 17.52], [1.71, 7.83, 17.73], [5.14, 2.01, 17.73], [5.14, 14.2, 17.83], [5.14, 11.84, 17.98], [1.71, 3.22, 18.22], [1.71, 4.76, 18.25], [5.14, 5.44, 18.3], [0.48, 7.38, 18.52], [2.95, 7.38, 18.52], [2.95, 14.08, 18.63], [0.48, 14.08, 18.63], [1.71, 13.17, 18.64], [1.71, 0.06, 18.92], [5.14, 8.01, 19.02], [5.14, 11.04, 19.3], [3.91, 10.13, 19.31], [6.38, 10.13, 19.31], [6.38, 0.69, 19.42], [3.91, 0.69, 19.42], [1.71, 2.63, 19.63], [5.14, 3.31, 19.69], [5.14, 4.85, 19.72], [1.71, 12.37, 19.96], [1.71, 10.02, 20.11], [1.71, 6.06, 20.21], [5.14, 0.24, 20.21], [5.14, 14.85, 20.38], [3.92, 5.32, 20.53], [6.39, 5.31, 20.51], [5.15, 11.98, 20.53], [1.81, 15.19, 21.09], [6.84, 2.7, 21.25], [6.81, 13.55, 21.38], [3.42, 13.45, 21.3], [3.43, 2.62, 21.38], [1.66, 8.08, 21.26], [5.02, 8.07, 21.24], [5.15, 0.97, 21.58], [1.71, 4.17, 21.97], [2.96, 10.75, 22.13], [0.49, 10.69, 21.97], [1.59, 1.3, 22.25], [1.64, 15.91, 22.45], [5.2, 10.1, 22.24], [5.21, 6.15, 22.4], [5.29, 3.78, 22.88], [1.65, 11.18, 22.85], [1.62, 12.72, 22.93], [4.93, 13.67, 23.06], [0.34, 15.38, 23.06], [2.81, 15.54, 23.38], [2.93, 6.07, 23.14], [0.5, 6.08, 23.12], [1.68, 5.11, 23.18], [1.5, 8.16, 23.46], [5.12, 16.07, 24.03], [5.03, 2.98, 24.19], [3.87, 2.02, 23.87], [6.26, 2.1, 24.54], [6.0, 8.4, 23.81], [3.65, 8.25, 24.73], [1.58, 10.47, 24.2], [5.3, 11.42, 24.09], [5.07, 12.9, 24.4], [1.75, 4.34, 24.5], [1.74, 2.04, 24.74], [1.64, 14.09, 24.9], [5.18, 8.22, 25.1], [5.46, 6.86, 25.75], [3.76, 12.97, 25.25], [6.21, 13.57, 25.18], [4.68, 3.87, 25.39], [3.45, 5.77, 25.34], [3.48, 10.59, 25.37], [1.11, 0.05, 25.73], [5.36, 9.38, 26.08], [6.83, 2.09, 43.42], [5.73, 4.11, 42.84], [4.49, 2.1, 41.33], [6.74, 2.1, 39.88], [5.62, 4.11, 39.24], [6.74, 2.1, 37.48], [5.62, 4.11, 36.85], [4.46, 2.09, 35.4], [6.73, 2.1, 33.95], [5.61, 4.11, 33.32], [6.65, 2.09, 31.43], [5.63, 4.19, 30.81], [3.92, 1.78, 29.16], [6.33, 1.92, 27.4], [5.63, 4.0, 28.17], [6.83, 6.13, 43.42], [5.73, 8.15, 42.84], [4.49, 6.13, 41.33], [6.74, 6.13, 39.88], [5.62, 8.15, 39.24], [6.74, 6.13, 37.48], [5.62, 8.15, 36.85], [4.46, 6.13, 35.4], [6.73, 6.13, 33.95], [5.61, 8.15, 33.32], [6.7, 6.13, 31.47], [5.58, 8.16, 30.89], [4.18, 6.11, 29.49], [-0.01, 6.04, 27.92], [5.91, 8.06, 28.4], [3.4, 4.11, 43.42], [2.3, 6.13, 42.84], [1.06, 4.12, 41.33], [3.31, 4.11, 39.88], [2.19, 6.13, 39.24], [3.31, 4.11, 37.48], [2.19, 6.13, 36.85], [1.03, 4.11, 35.4], [3.3, 4.11, 33.95], [2.18, 6.13, 33.32], [3.37, 4.01, 31.52], [2.24, 6.17, 30.93], [1.31, 4.37, 29.47], [3.18, 4.01, 28.12], [2.25, 6.15, 27.11], [6.83, 10.17, 43.42], [5.73, 12.19, 42.84], [4.49, 10.17, 41.33], [6.74, 10.17, 39.88], [5.62, 12.19, 39.24], [6.74, 10.17, 37.48], [5.62, 12.19, 36.85], [4.46, 10.17, 35.4], [6.73, 10.17, 33.95], [5.61, 12.19, 33.32], [6.73, 10.15, 31.52], [5.67, 12.08, 30.82], [4.33, 10.11, 29.62], [-0.02, 10.2, 27.99], [5.51, 12.18, 27.98], [3.4, 8.15, 43.42], [2.3, 10.17, 42.84], [1.06, 8.15, 41.33], [3.31, 8.15, 39.88], [2.19, 10.17, 39.24], [3.31, 8.15, 37.48], [2.19, 10.17, 36.85], [1.03, 8.15, 35.4], [3.3, 8.15, 33.95], [2.18, 10.17, 33.32], [3.38, 8.14, 31.66], [2.26, 10.13, 30.94], [1.6, 8.21, 29.43], [3.46, 8.16, 28.11], [2.29, 10.29, 27.21], [6.83, 14.2, 43.42], [5.73, 0.08, 42.84], [4.49, 14.2, 41.33], [6.74, 14.2, 39.88], [5.62, 0.08, 39.24], [6.74, 14.2, 37.48], [5.62, 0.08, 36.85], [4.46, 14.2, 35.4], [6.73, 14.2, 33.95], [5.61, 0.08, 33.32], [6.67, 14.24, 31.39], [5.44, 0.1, 30.78], [4.09, 14.57, 29.15], [6.24, 14.37, 27.58], [4.89, 0.05, 26.51], [3.4, 12.18, 43.42], [2.3, 14.2, 42.84], [1.06, 12.19, 41.33], [3.31, 12.18, 39.88], [2.19, 14.2, 39.24], [3.31, 12.18, 37.48], [2.19, 14.2, 36.85], [1.03, 12.18, 35.4], [3.3, 12.19, 33.95], [2.18, 14.2, 33.32], [3.37, 12.31, 31.48], [2.13, 14.17, 30.94], [1.17, 11.92, 29.55], [3.11, 12.34, 28.18], [1.74, 14.01, 27.23], [3.4, 0.08, 43.42], [2.3, 2.1, 42.84], [1.06, 0.08, 41.33], [3.31, 0.08, 39.88], [2.19, 2.1, 39.24], [3.31, 0.08, 37.48], [2.19, 2.1, 36.85], [1.03, 0.08, 35.4], [3.3, 0.08, 33.95], [2.18, 2.1, 33.32], [3.15, 0.08, 31.54], [2.11, 2.16, 30.93], [0.3, 0.2, 28.85], [2.85, 0.1, 27.73], [1.82, 2.33, 27.0]], "largest_force_eV_per_A": 0.063}, "notes_on_the_results": {"warnings": ["Ca₅P₃O₁₂F's bare levels, and so the dipole, are those of its partly filled plane, and may be far from a real surface's. So may the line-up, where the crystals hardly bond."]}, "run_times": ["structure search with the learned potential PET-MAD and D3 (288 atoms): 961 s on 16 vCPUs (AMD EPYC).", "r²SCAN+rVV10 potentials and edges of a bulk crystal in our DFT code, 2 runs (5 to 42 atoms): 6 to 20 s each on 16 vCPUs (AMD EPYC).", "HSE06 band edges of a bulk crystal in our DFT code (42 atoms): 17 s on 60 vCPUs (AMD EPYC).", "HSE06 band edges of a bulk crystal in our DFT code (5 atoms): 7 s on 16 vCPUs (AMD EPYC).", "r²SCAN+rVV10 relaxation of a slab in our DFT code, 3 runs (120 to 288 atoms): 245 to 1,505 s each on 16 vCPUs (AMD EPYC, Intel Xeon).", "r²SCAN+rVV10 single point of a slab in our DFT code (288 atoms): 412 s on 60 vCPUs (Intel Xeon).", "r²SCAN+rVV10 single point of a slab in our DFT code, 2 runs (120 to 168 atoms): 89 to 242 s each on 16 vCPUs (AMD EPYC, Intel Xeon)."]}